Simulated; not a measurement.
{"formula": "Y3Ag3In8", "space_group": "Immm", "property": "Bader charges", "method": {"name": "r²SCAN, with Bader's analysis of the density", "program": "our DFT code", "known_error": "In our tests on over 100 crystals, our DFT code's and VASP's mean charges of an element differed by 0.01 e in the median, and by about 0.3 e at most, in perchlorates, where our DFT code's match a calculation with all the electrons."}, "notes": ["Sites are numbered by element in the order of the structure's list, and are given only where an element's atoms differ by 0.05 e or more.", "A Bader charge is not an oxidation state: in a salt it's usually smaller, and in an alloy it also counts how the atoms share the space.", "Our own script averages the atoms' charges, and gives any maximum of the density on a bond between two like atoms of a non-metal or metalloid to those atoms.", "Electrons between the atoms, as in an electride, count as an atom's unless the density has a maximum there."], "structure": {"cell": {"a": 4.639, "b": 10.64, "c": 13.299}, "sites": [["Y", "2a", 0, 0, 0], ["Y", "4i", 0, 0, 0.2925], ["Ag", "2d", 0.5, 0, 0.5], ["Ag", "4h", 0, 0.1579, 0.5], ["In", "8l", 0, 0.2974, 0.1384], ["In", "8l", 0, 0.3653, 0.3588]], "relaxed_in": "r²SCAN", "starting_structure": "a guess, made by putting other elements into a known structure and scaling its cell"}, "values": {"mean_charges_e": {"Y": 1.56, "Ag": -0.44, "In": -0.42}, "charges_of_unlike_sites_e": {"Y1": 1.49, "Y2": 1.59, "Ag1": -0.37, "Ag2": -0.47, "In1": -0.25, "In2": -0.59}, "mean_basin_volumes_Å3": {"Y": 18.4, "Ag": 20.8, "In": 26.3}}, "ground_state": {"method": "r²SCAN", "program": "our DFT code", "energy_above_hull_meV_per_atom": 52, "magnetic_order": "none"}, "run_times": {"this_property": ["Our DFT code, r²SCAN single point with Bader charges (14 atoms, 288 k-points): 22 s on 16 vCPUs (Intel Xeon)."]}}